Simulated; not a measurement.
{"series": "Pairs of Al on a site of Zn with a defect on a site of Zn in wurtzite ZnO, at the charge 0", "what_changes": "the partner", "about": "These values are gathered from the members' own records, and the series may have further members that aren't given here. A pair of members is compared in the methods that have both. The methods disagree on it if two put it in opposite orders, each by more than any stated margin, and it's otherwise too close to tell if one is within that margin. Signs are counted likewise. A percentage is null where the mean size is within the margin. Agreement between methods doesn't show that they're right.", "quantities": [{"quantity": "the relaxation volume, in Å³", "methods_and_checks": ["Plane-wave PAW DFT, from supercells' stresses, with each method on its own lattice. Against measurements, and as a share of their mean size, HSE06 missed the volumes of 12 dopants in Si, Ge, GaAs and diamond by 20% on average, the pressure shifts of 16 levels in Si, Ge, GaAs and InP by 19%, and the traceless dipoles of 6 defects in Si and diamond by 26%, with every clear sign right. Most of those levels' shifts are largely the band's own. No other host was checked, and so no oxide or nitride."], "members": [{"member": "Ag on a site of Zn", "HSE06": 3.9, "DD-r²SCAN": 3.8, "r²SCAN": 3.8}, {"member": "Cu on a site of Zn", "HSE06": -1.8, "DD-r²SCAN": -2.0, "HSEsol": -2.0}, {"member": "Li on a site of Zn", "HSE06": -6.8, "DD-r²SCAN": -6.6, "r²SCAN": -6.7}, {"member": "Na on a site of Zn", "HSE06": 1.2, "DD-r²SCAN": 1.1, "r²SCAN": 1.2}, {"member": "a vacancy of Zn", "HSE06": -0.9, "DD-r²SCAN": -1.0, "HSEsol": -1.3}], "agreement": {"margin": 0.7, "all methods": {"on_each_member's_sign": {"agree": 5, "disagree": 0}, "on_each_pair's_order": {"agree": 9, "disagree": 0, "too_close_to_tell": 1}}, "DD-r²SCAN against HSE06": {"on_each_member's_sign": {"agree": 5, "disagree": 0}, "on_each_pair's_order": {"agree": 10, "disagree": 0}, "mean_difference": -0.06, "mean_absolute_difference_as_percent_of_the_mean_size": 4.8, "mean_absolute_difference_in_changes_between_members_as_percent_of_their_mean_size": 3.3}, "r²SCAN against HSE06": {"on_each_member's_sign": {"agree": 3, "disagree": 0}, "on_each_pair's_order": {"agree": 3, "disagree": 0}, "mean_difference": 0.0, "mean_absolute_difference_as_percent_of_the_mean_size": 1.7, "mean_absolute_difference_in_changes_between_members_as_percent_of_their_mean_size": 1.9}, "HSEsol against HSE06": {"on_each_member's_sign": {"agree": 2, "disagree": 0}, "on_each_pair's_order": {"agree": 0, "disagree": 0, "too_close_to_tell": 1}, "mean_difference": -0.3, "mean_absolute_difference_as_percent_of_the_mean_size": 22.2, "mean_absolute_difference_in_changes_between_members_as_percent_of_their_mean_size": 22.2}}}]}